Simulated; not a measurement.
{"series": "Selective deposition: each precursor on a layer of triazole [1,2,4-triazole] on amorphous HfO₂ with 6.7 OH per nm²", "what_changes": "the precursor", "about": "These values are gathered from the members' own records, and the series may have further members that aren't given here. A pair of members is compared in the methods that have both. The methods disagree on it if two put it in opposite orders, each by more than any stated margin, and it's otherwise too close to tell if one is within that margin. Signs are counted likewise. A percentage is null where the mean size is within the margin. Agreement between methods doesn't show that they're right.", "quantities": [{"quantity": "the whole precursor's adsorption energy on the full layer, in eV", "methods_and_checks": ["Plane-wave PAW DFT on slabs in the DFT code. Learned potentials proposed the structures, r²SCAN+rVV10 converged them, and any other method is a single point on those. Energies have no zero-point terms. Each member has the fastest of its searched reactions, by transition-state theory at 250 °C and 10 Pa, so the sort can change along the series. A product can fall back until its by-product leaves, or until a further step uses it up, which is assumed to take a second. An H atom that splits off an arriving molecule on a metal is assumed not to return. The layer is one packing in a small periodic cell, on an ideal slab, and a missing molecule repeats in every cell. A real layer has a range of gaps, and boundaries and dirt, and can spread aside to make room. A co-reactant can also change it, as by hydrolysing a silane's remaining ligands. So these numbers don't say whether a real film grows. No barrier in a layer has been checked against a measurement. Forty cases on layers were searched again, from another seed and with twice the effort. In r²SCAN+rVV10, 76 bound states moved by 0.06 eV on average (5% of the binding), and three were lower by 0.2 to 0.9 eV. 126 reactions' tops moved by 0.15 eV (13% of their mean distance from the gas's level): 12 were lower by 0.2 to 1.3 eV, and 14 higher by 0.2 to 1.0. So the fastest rate at 250 °C moved over a hundredfold on 17 of 75 faces. Both searches share their potentials and their rules for sites, and can miss the same path. These are calculated steps on ideal slabs, and no forecast of whether or where a film grows, even where the methods agree. A rule that we built on such steps called 22 of 50 published cases of selective deposition rightly (44%), where always saying “no selectivity” gets 25."], "members": [{"member": "Hf(NMe₂)₄ [tetrakis(dimethylamido)hafnium]", "r²SCAN+rVV10": -1.33, "rev-vdW-DF2": -1.13, "optB88-vdW": -1.49, "HSE06-D3(BJ)": -1.31, "ωB97M-V": -1.46}, {"member": "HfCp(NMe₂)₃ [(cyclopentadienyl)tris(dimethylamido)hafnium]", "r²SCAN+rVV10": -1.0, "rev-vdW-DF2": -0.8, "optB88-vdW": -1.18, "HSE06-D3(BJ)": -0.96, "ωB97M-V": -1.15}]}, {"quantity": "the energy of the fastest reaction's top on the full layer, from the reactants, in eV"}, {"quantity": "the whole precursor's adsorption energy on the layer with one molecule missing, in eV", "methods_and_checks": ["Plane-wave PAW DFT on slabs in the DFT code. Learned potentials proposed the structures, r²SCAN+rVV10 converged them, and any other method is a single point on those. Energies have no zero-point terms. Each member has the fastest of its searched reactions, by transition-state theory at 250 °C and 10 Pa, so the sort can change along the series. A product can fall back until its by-product leaves, or until a further step uses it up, which is assumed to take a second. An H atom that splits off an arriving molecule on a metal is assumed not to return. The layer is one packing in a small periodic cell, on an ideal slab, and a missing molecule repeats in every cell. A real layer has a range of gaps, and boundaries and dirt, and can spread aside to make room. A co-reactant can also change it, as by hydrolysing a silane's remaining ligands. So these numbers don't say whether a real film grows. No barrier in a layer has been checked against a measurement. Forty cases on layers were searched again, from another seed and with twice the effort. In r²SCAN+rVV10, 76 bound states moved by 0.06 eV on average (5% of the binding), and three were lower by 0.2 to 0.9 eV. 126 reactions' tops moved by 0.15 eV (13% of their mean distance from the gas's level): 12 were lower by 0.2 to 1.3 eV, and 14 higher by 0.2 to 1.0. So the fastest rate at 250 °C moved over a hundredfold on 17 of 75 faces. Both searches share their potentials and their rules for sites, and can miss the same path. These are calculated steps on ideal slabs, and no forecast of whether or where a film grows, even where the methods agree. A rule that we built on such steps called 22 of 50 published cases of selective deposition rightly (44%), where always saying “no selectivity” gets 25."], "members": [{"member": "Hf(NMe₂)₄ [tetrakis(dimethylamido)hafnium]", "r²SCAN+rVV10": -1.23, "rev-vdW-DF2": -1.02, "optB88-vdW": -1.36, "HSE06-D3(BJ)": -1.22, "ωB97M-V": -1.34}, {"member": "HfCp(NMe₂)₃ [(cyclopentadienyl)tris(dimethylamido)hafnium]", "r²SCAN+rVV10": -1.0, "rev-vdW-DF2": -0.87, "optB88-vdW": -1.22, "HSE06-D3(BJ)": -1.13, "ωB97M-V": -1.1}]}, {"quantity": "the energy of the fastest reaction's top on the layer with one molecule missing, from the reactants, in eV"}]}